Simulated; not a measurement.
{"series": "Adsorption of CO on hydroxylated Al₂O₃, beyond DFT", "what_changes": "its form and face", "about": "These values are gathered from the members' own records, and the series may have further members that aren't given here. A pair of members is compared in the methods that have both. The methods disagree on it if two put it in opposite orders, each by more than any stated margin, and it's otherwise too close to tell if one is within that margin. Signs are counted likewise. A percentage is null where the mean size is within the margin. Agreement between methods doesn't show that they're right.", "quantities": [{"quantity": "adsorption energy, in eV", "methods_and_checks": ["Plane-wave PAW DFT, with one adsorbate in a periodic slab's cell. A learned potential proposed the poses, r²SCAN+rVV10 relaxed the best, and the other functionals took its lowest structure, which they relaxed again on metals and left as it was elsewhere, so another form may be lower in them. Each value is for the lowest structure found in which the adsorbate stays whole, counted from the clean slab and the free adsorbate, and is negative for binding. A member that reacted in every start, or in effect in its lowest structure, is missing. Reactions weren't searched for and no barrier was calculated, so a member with no remark on a lower product may be only metastable too. Members can also differ in their cell, as each one's coverage shows, and unlike surfaces in their slab's thickness and in how fully they're ended. The methods beyond DFT are single points on r²SCAN+rVV10's structures. The RPA takes the whole slab and PBEsol's orbitals, and rSE adds renormalised single excitations. A CCSD(T)-corrected value is RPA+rSE's on the slab, or failing that r²SCAN+rVV10's, plus CCSD(T)'s difference from it on a capped cluster."], "members": [{"member": "hydroxylated α-Al₂O₃(0001), with 15.3 bridging OH per nm²", "note": "0.7 per nm²; no bond to the surface; in r²SCAN+rVV10 its class is unchecked against measurements; in RPA+rSE its class is unchecked against measurements; a value beyond DFT has a doubt", "RPA+rSE": -0.2, "RPA": -0.09, "r²SCAN+rVV10": -0.23, "rev-vdW-DF2": -0.2, "RPBE-D3": -0.24, "HSE06-D3": -0.24, "ωB97M-V": -0.21}, {"member": "amorphous Al₂O₃ with 7.2 OH per nm²", "note": "0.9 per nm²; C bonded to the surface's Al at 2.26 Å; counted from a metastable form of the clean slab; in r²SCAN+rVV10 its class is unchecked against measurements; in RPA+rSE its class is unchecked against measurements; a value beyond DFT has a doubt", "RPA+rSE": -0.37, "RPA": -0.17, "r²SCAN+rVV10": -0.4, "rev-vdW-DF2": -0.35, "RPBE-D3": -0.31, "HSE06-D3": -0.37, "ωB97M-V": -0.33}], "agreement": {"margin": 0.05, "all methods": {"on_each_member's_sign": {"agree": 2, "disagree": 0}, "on_each_pair's_order": {"agree": 1, "disagree": 0}}, "RPA against RPA+rSE": {"on_each_member's_sign": {"agree": 2, "disagree": 0}, "on_each_pair's_order": {"agree": 1, "disagree": 0}, "mean_difference": 0.155, "mean_absolute_difference_as_percent_of_the_mean_size": 54.4, "mean_absolute_difference_in_changes_between_members_as_percent_of_their_mean_size": 52.9}, "r²SCAN+rVV10 against RPA+rSE": {"on_each_member's_sign": {"agree": 2, "disagree": 0}, "on_each_pair's_order": {"agree": 1, "disagree": 0}, "mean_difference": -0.03, "mean_absolute_difference_as_percent_of_the_mean_size": 10.5, "mean_absolute_difference_in_changes_between_members_as_percent_of_their_mean_size": 0.0}, "rev-vdW-DF2 against RPA+rSE": {"on_each_member's_sign": {"agree": 2, "disagree": 0}, "on_each_pair's_order": {"agree": 1, "disagree": 0}, "mean_difference": 0.01, "mean_absolute_difference_as_percent_of_the_mean_size": 3.5, "mean_absolute_difference_in_changes_between_members_as_percent_of_their_mean_size": 11.8}, "RPBE-D3 against RPA+rSE": {"on_each_member's_sign": {"agree": 2, "disagree": 0}, "on_each_pair's_order": {"agree": 1, "disagree": 0}, "mean_difference": 0.01, "mean_absolute_difference_as_percent_of_the_mean_size": 17.5, "mean_absolute_difference_in_changes_between_members_as_percent_of_their_mean_size": 58.8}, "HSE06-D3 against RPA+rSE": {"on_each_member's_sign": {"agree": 2, "disagree": 0}, "on_each_pair's_order": {"agree": 1, "disagree": 0}, "mean_difference": -0.02, "mean_absolute_difference_as_percent_of_the_mean_size": 7.0, "mean_absolute_difference_in_changes_between_members_as_percent_of_their_mean_size": 23.5}, "ωB97M-V against RPA+rSE": {"on_each_member's_sign": {"agree": 2, "disagree": 0}, "on_each_pair's_order": {"agree": 1, "disagree": 0}, "mean_difference": 0.015, "mean_absolute_difference_as_percent_of_the_mean_size": 8.8, "mean_absolute_difference_in_changes_between_members_as_percent_of_their_mean_size": 29.4}}}]}